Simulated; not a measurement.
{"material": "P-31m BaSb₂O₆(10-11) on Pmc2₁ AlGaN₂(010) [wurtzite (10-10)]", "family": "junctions of semiconductors and insulators", "design": {"substrate": "AlGaN2", "film": "BaSb2O6", "fit": 1}, "method": "One abrupt interface between two stoichiometric slabs in vacuum, at 0 K, with the film strained to the substrate. Indices are on the axes of each space group's standard setting. Each crystal was relaxed beforehand in r²SCAN+rVV10 in VASP. The learned potential PET-MAD ranked its faces and endings, and with D3 chose the arrangement, and but for magnetic metals and some other magnets set the film's thinning and inner displacements and each slab's far face, which DFT holds as they are. r²SCAN+rVV10 in our DFT code (PAW, 480 eV, dipole correction) relaxed up to 6 Å on each side of the interface, and the same atoms of each slab alone, for up to three pairs of endings. The values are those of the pair with the highest work of separation less the cost of its two cuts, which is the potential's less what the bare slabs gain in DFT. Band edges are those of the unstrained bulk crystals in HSE06, plus any spin–orbit shift from r²SCAN in VASP, lined up by the atoms' potentials in each slab's middle, and followed to the interface along any field there.", "check_against_measurements": {"summary": "The valence offsets were compared with published measurements on 103 pairs, whatever face was measured, and the conduction offsets on 40, many of them derived from measured gaps. They were 0.91 and 0.93 eV off (root mean square). Half of the valence offsets were within 0.38 eV, but 19 missed by over 1 eV, and the worst by 3.9 eV. Sorted afterwards, those with a face that is said to be made neutral by a partly filled plane, or with a warning of a field, did no better than predicting no change, and those with a gap of over 6 eV were about 1.2 eV off. The work and the dipole are unchecked. About a fifth of the library was added after this comparison: most of its magnets, ordered alloys and semimetals, every crystal of over 24 atoms, and those with Pr, Nd or a noble gas.", "properties": {"valence offset": {"bar": "missed, with a mean error in a change of 0.92 eV, against a bar of 0.35 and 1.76 for predicting no change", "least_change_taken_as_resolved": "0.95 eV"}, "conduction offset": {"bar": "missed, with a mean error in a change of 0.70 eV, against a bar of 0.35 and 1.42 for predicting no change", "least_change_taken_as_resolved": "0.95 eV"}}}, "warnings": ["Under this face, AlGaN₂'s ordered cell has planes with unlike shares of Ga and Al, where a random alloy's are alike. So its bare levels and the values belong to this ordering and ending, and needn't be the alloy's.", "AlGaN₂ is a small ordered cell, which stands for a crystal whose mixed atoms are usually disordered. Its gap and band edges may differ from a random one's by a few tenths of an eV.", "Nothing tests how far the two crystals would react in time, or whether this interface could be grown. Other faces, endings or oxygen contents can give very different values."], "substrate": {"formula": "AlGaN2", "space_group": "Pmc2_1", "lattice_lengths_A": [3.141, 5.435, 5.088], "face": "(010)", "cells_in_the_ending": 1, "outer_planes_before_relaxing": "GaN, AlN at 0.9 Å, AlN at 2.7 Å", "on_the_relaxed_bare_face": "each element's outermost atom lies at a depth of 0.0 Å for N, 0.2 Å for Ga and 0.8 Å for Al", "hse06_gap_eV": 4.39, "r2scan_rvv10_gap_without_spin_orbit_coupling_eV": 3.55, "spin_orbit_coupling_included": true, "bare_ionisation_energy_eV": 6.84, "bare_electron_affinity_eV": 2.45}, "film": {"formula": "BaSb2O6", "space_group": "P-31m", "lattice_lengths_A": [5.313, 5.313, 5.758], "face": "(10-11)", "cells_in_the_ending": 1, "outer_planes_before_relaxing": "O₂, Sb at 0.5 Å, BaO at 1.0 Å, O at 1.4 Å", "on_the_relaxed_bare_face": "each element's outermost atom lies at a depth of 0.0 Å for O, 0.7 Å for Sb and 1.0 Å for Ba", "note": "The lattice lengths are the unstrained crystal's, and the bare levels the strained film's.", "hse06_gap_eV": 4.87, "r2scan_rvv10_gap_without_spin_orbit_coupling_eV": 3.77, "spin_orbit_coupling_included": true, "bare_ionisation_energy_eV": 8.44, "bare_electron_affinity_eV": 3.58}, "fit": "2 cells of BaSb₂O₆(10-11) on 5 of AlGaN₂(010), with [11-2-3] along [201], in 79.9 Å² and 268 atoms; the film is strained by +3.5% and −1.4% in the plane and −0.7% along its normal", "values": {"valence_offset_eV": -1.55, "conduction_offset_eV": -1.07, "work_of_separation_J_per_m2": 1.87, "shortest_distance_across_A": 1.91, "interface_dipole_eV": 0.05, "alignment": "staggered (type II), with the lower conduction edge in BaSb₂O₆ and the higher valence edge in AlGaN₂"}, "standard_errors": {}, "definitions": {"valence_offset_eV": "The film's valence edge less the substrate's.", "conduction_offset_eV": "The film's conduction edge less the substrate's.", "work_of_separation_J_per_m2": "The energy to part the interface into two relaxed slabs, with the film still strained.", "shortest_distance_across_A": "The shortest distance between an atom of the substrate and one of the film.", "interface_dipole_eV": "How far joining raises the film's levels against the substrate's, from where a common vacuum level puts them."}, "search": ["the learned potential PET-MAD, with D3's dispersion, relaxed 32 placings, and has a work of separation of 1.87 J/m² for this one", "AlGaN₂ ends, before relaxing and in one cell of its face, in GaN, AlN at 0.9 Å, AlN at 2.7 Å", "BaSb₂O₆ ends, before relaxing and in one cell of its face, in O₂, Sb at 0.5 Å, BaO at 1.0 Å, O at 1.4 Å", "AlGaN₂'s indices are on its ordered cell's axes, and its (010) is the (10-10) face of its parent wurtzite"], "other_endings": [], "bonding": "shortest distance across 1.91 Å (O–Ga, the film's atom first); contacts within 1.17 times their covalent radii and 0.7 Å of both atoms' shortest: O–Ga 5.0 per nm² at 1.91–1.96 Å, Sb–N 2.5 per nm² at 2.21–2.25 Å, Ba–N 3.8 per nm² at 2.83–3.11 Å, Ba–Al 1.3 per nm² at 3.54 Å, Ba–Ga 1.3 per nm² at 3.76 Å", "structure": {"cell_A": [[-6.283, 5.088, 0.0], [-3.141, -10.175, 0.0], [0.0, 0.0, 56.0]], "symbols": "Ga N Al N N Al N Ga Ga N Al N N Al N Ga Ga N Al N N Al N Ga Ga N Al N N Al N Ga Ga N Al N N Al N Ga Ga N Al N N Al N Ga Ga N Al N N Al N Ga Ga N Al N N Al N Ga Ga N Al N N Al N Ga Ga N Al N N Al N Ga Ga N Al N N Al N Ga Ga N Al N N Al N Ga Ga N Al N N Al N Ga Ga N Al N N Al N Ga Ga N Al N N Al N Ga Ga N Al N N Al N Ga Ga N Al N N Al N Ga Ga N Al N N Al N Ga Ga N Al N N Al N Ga Ga N Al N N Al N Ga O O Sb O Ba O Sb O O O O Sb O Ba O Sb O O O O Sb O Ba O Sb O O O O Sb O Ba O Sb O O O O Sb O Ba O Sb O O O O Sb O Ba O Sb O O O O Sb O Ba O Sb O O O O Sb O Ba O Sb O O O O Sb O Ba O Sb O O O O Sb O Ba O Sb O O O O Sb O Ba O Sb O O O O Sb O Ba O Sb O O", "substrate_atoms": 160, "positions_from_the_learned_potential_A": [[-6.28, -4.92, 7.46], [-6.28, -3.12, 7.24], [-4.71, -2.56, 8.01], [-4.71, -0.67, 8.11], [-4.71, -3.19, 9.85], [-4.71, -5.08, 9.93], [-6.28, -0.59, 10.76], [-6.28, -2.56, 10.77], [-6.28, -5.09, 12.61], [-6.28, -3.12, 12.64], [-4.71, -2.54, 13.52], [-4.71, -0.66, 13.55], [-4.71, -3.2, 15.28], [-4.71, -5.09, 15.32], [-6.28, -0.58, 16.19], [-6.28, -2.54, 16.22], [-6.28, -5.09, 18.05], [-6.28, -3.12, 18.08], [-4.71, -2.54, 18.95], [-4.71, -0.66, 18.99], [-4.71, -3.2, 20.72], [-4.71, -5.09, 20.75], [-6.28, -0.58, 21.62], [-6.28, -2.54, 21.65], [-6.29, -5.11, 23.53], [-6.28, -3.14, 23.49], [-4.7, -2.54, 24.32], [-4.72, -0.64, 24.38], [-4.73, -3.24, 26.06], [-4.75, -5.11, 26.31], [-6.25, -0.6, 26.97], [-6.27, -2.4, 26.69], [-6.28, 0.17, 7.46], [-6.28, 1.96, 7.24], [-4.71, 2.53, 8.01], [-7.85, -5.75, 8.11], [-4.71, 1.89, 9.85], [-4.71, 0.01, 9.93], [-6.28, 4.5, 10.76], [-6.28, 2.53, 10.77], [-6.28, 0.0, 12.61], [-6.28, 1.96, 12.64], [-4.71, 2.54, 13.52], [-7.85, -5.74, 13.55], [-4.71, 1.89, 15.28], [-4.71, 0.0, 15.32], [-6.28, 4.51, 16.19], [-6.28, 2.55, 16.22], [-6.28, 0.0, 18.05], [-6.28, 1.96, 18.08], [-4.71, 2.54, 18.95], [-7.85, -5.74, 18.99], [-4.71, 1.89, 20.72], [-4.71, 0.0, 20.75], [-6.28, 4.51, 21.62], [-6.28, 2.55, 21.65], [-6.28, 0.01, 23.47], [-6.27, 1.97, 23.52], [-4.71, 2.55, 24.44], [-7.88, -5.74, 24.49], [-4.73, 1.92, 26.27], [-4.7, 0.02, 26.18], [-6.44, 4.56, 27.18], [-6.38, 2.56, 27.11], [-3.14, -4.92, 7.46], [-3.14, -3.12, 7.24], [-1.57, -2.56, 8.01], [-1.57, -0.67, 8.11], [-1.57, -3.19, 9.85], [-1.57, -5.08, 9.93], [-3.14, -0.59, 10.76], [-3.14, -2.56, 10.77], [-3.14, -5.09, 12.61], [-3.14, -3.12, 12.64], [-1.57, -2.54, 13.52], [-1.57, -0.66, 13.55], [-1.57, -3.2, 15.28], [-1.57, -5.09, 15.32], [-3.14, -0.58, 16.19], [-3.14, -2.54, 16.22], [-3.14, -5.09, 18.05], [-3.14, -3.12, 18.08], [-1.57, -2.54, 18.95], [-1.57, -0.66, 18.99], [-1.57, -3.2, 20.72], [-1.57, -5.09, 20.75], [-3.14, -0.58, 21.62], [-3.14, -2.54, 21.65], [-3.16, -5.09, 23.49], [-3.13, -3.13, 23.48], [-1.57, -2.53, 24.35], [-1.57, -0.64, 24.38], [-1.6, -3.19, 26.09], [-7.79, 0.02, 26.14], [-3.17, -0.61, 26.97], [-3.19, -2.48, 26.96], [-3.14, 0.17, 7.46], [-3.14, 1.96, 7.24], [-4.71, -7.64, 8.01], [-4.71, -5.75, 8.11], [-4.71, -8.28, 9.85], [-1.57, 0.01, 9.93], [-6.28, -5.68, 10.76], [-3.14, 2.53, 10.77], [-3.14, 0.0, 12.61], [-3.14, 1.96, 12.64], [-4.71, -7.63, 13.52], [-4.71, -5.74, 13.55], [-4.71, -8.29, 15.28], [-1.57, 0.0, 15.32], [-6.28, -5.67, 16.19], [-6.28, -7.63, 16.22], [-3.14, 0.0, 18.05], [-3.14, 1.96, 18.08], [-4.71, -7.63, 18.95], [-4.71, -5.74, 18.99], [-4.71, -8.29, 20.72], [-1.57, 0.0, 20.75], [-6.28, -5.67, 21.62], [-6.28, -7.63, 21.65], [-3.14, 0.01, 23.47], [-3.15, 1.98, 23.53], [-4.7, -7.62, 24.37], [-4.69, -5.74, 24.47], [-4.62, -8.27, 26.12], [-1.65, -0.01, 26.15], [-6.28, -5.76, 27.15], [-6.17, -7.69, 27.11], [-3.14, -10.01, 7.46], [-3.14, -8.21, 7.24], [-7.85, -2.56, 8.01], [-7.85, -0.67, 8.11], [-7.85, -3.19, 9.85], [-7.85, -5.08, 9.93], [-3.14, -5.68, 10.76], [-3.14, -7.65, 10.77], [-3.14, -10.17, 12.61], [-3.14, -8.21, 12.64], [-7.85, -2.54, 13.52], [-7.85, -0.66, 13.55], [-7.85, -3.2, 15.28], [-7.85, -5.09, 15.32], [-3.14, -5.67, 16.19], [-3.14, -7.63, 16.22], [-3.14, -10.17, 18.05], [-3.14, -8.21, 18.08], [-7.85, -2.54, 18.95], [-7.85, -0.66, 18.99], [-7.85, -3.2, 20.72], [-7.85, -5.09, 20.75], [-3.14, -5.67, 21.62], [-3.14, -7.63, 21.65], [-9.41, -5.1, 23.49], [-3.15, -8.22, 23.48], [-7.86, -2.57, 24.32], [-7.87, -0.67, 24.39], [-7.84, -3.24, 26.09], [-7.84, -5.14, 26.34], [-3.03, -5.6, 27.18], [-3.06, -7.55, 27.0], [-2.99, -6.06, 48.76], [-6.29, -0.58, 48.71], [-1.56, -4.87, 48.06], [-2.91, -3.37, 48.04], [-5.75, -3.26, 47.74], [-8.36, -3.39, 47.18], [-3.45, -7.01, 47.09], [-5.03, -5.83, 46.67], [-2.01, -5.79, 46.39], [-5.23, -2.51, 45.27], [-3.82, -7.54, 45.19], [-5.34, -6.32, 44.74], [-6.65, -4.84, 44.43], [-7.76, 0.26, 44.07], [-4.18, -4.96, 43.83], [-5.49, -3.48, 43.53], [-7.05, -2.28, 43.06], [-4.03, -2.21, 43.01], [-7.21, 1.04, 41.67], [-5.77, -3.98, 41.62], [-7.32, -2.79, 41.15], [-2.35, -6.38, 40.85], [-5.03, -6.45, 40.56], [-6.15, -1.43, 40.26], [-7.46, 0.06, 39.96], [-2.73, -3.83, 39.49], [-7.57, -3.77, 39.44], [-4.47, -5.6, 38.1], [-7.74, -0.44, 38.05], [-3.0, -4.34, 37.58], [-4.32, -2.85, 37.28], [-7.0, -2.91, 36.99], [-3.4, -8.07, 36.69], [-4.72, -6.58, 36.39], [-6.27, -5.39, 35.92], [-3.26, -5.32, 35.87], [-6.44, -2.06, 34.53], [-3.42, -2.0, 34.48], [-4.97, -0.8, 34.01], [-7.86, -4.4, 33.72], [-2.69, -4.43, 33.41], [-5.4, -4.54, 33.06], [-6.72, -3.03, 32.81], [-8.35, -1.9, 32.41], [-5.28, -1.74, 32.26], [-2.07, -3.76, 30.87], [-7.06, -3.54, 30.9], [-2.36, -7.45, 30.5], [-3.64, -5.94, 30.15], [-4.69, -0.72, 29.68], [-7.44, -1.07, 29.6], [-2.45, -4.7, 29.12], [-3.63, -3.23, 28.66], [-2.64, -8.36, 28.67], [-1.42, -0.97, 48.76], [-7.86, -5.67, 48.71], [-3.13, -9.95, 48.06], [-4.48, -8.45, 48.04], [-4.18, 1.82, 47.74], [-6.79, 1.7, 47.18], [-1.88, -1.93, 47.09], [-3.46, -0.74, 46.67], [-0.44, -0.7, 46.39], [-3.65, 2.58, 45.27], [-2.25, -2.45, 45.19], [-3.77, -1.23, 44.74], [-5.08, 0.25, 44.43], [-9.33, -4.83, 44.07], [-2.61, 0.12, 43.83], [-3.92, 1.61, 43.53], [-5.47, 2.81, 43.06], [-5.6, -7.3, 43.01], [-8.78, -4.05, 41.67], [-4.2, 1.11, 41.62], [-5.75, 2.3, 41.15], [-0.78, -1.3, 40.85], [-3.46, -1.36, 40.56], [-4.58, 3.66, 40.26], [-9.03, -5.03, 39.96], [-4.3, -8.92, 39.49], [-6.0, 1.32, 39.44], [-2.9, -0.51, 38.1], [-6.16, 4.64, 38.05], [-1.43, 0.75, 37.58], [-5.89, -7.94, 37.28], [-5.43, 2.17, 36.99], [-1.83, -2.98, 36.69], [-3.15, -1.49, 36.39], [-4.7, -0.3, 35.92], [-1.69, -0.23, 35.87], [-4.87, 3.02, 34.53], [-4.99, -7.09, 34.48], [-6.54, -5.89, 34.01], [-6.3, 0.68, 33.74], [-1.12, 0.62, 33.42], [-3.81, 0.56, 33.13], [-5.14, 2.03, 32.85], [-6.78, 3.15, 32.42], [-6.83, -6.88, 32.31], [-3.76, -8.79, 30.88], [-5.39, 1.53, 30.95], [-6.97, 2.69, 30.49], [-2.03, -0.97, 30.03], [-6.26, -5.93, 29.97], [-5.78, 4.11, 29.8], [-0.88, 0.38, 29.12], [-2.41, 1.65, 28.77], [-7.01, 1.71, 28.72]], "relaxed_positions_A": [[-6.28, -4.92, 7.46], [-6.28, -3.12, 7.24], [-4.71, -2.56, 8.01], [-4.71, -0.67, 8.11], [-4.71, -3.19, 9.85], [-4.71, -5.08, 9.93], [-6.28, -0.59, 10.76], [-6.28, -2.56, 10.77], [-6.28, -5.09, 12.61], [-6.28, -3.12, 12.64], [-4.71, -2.54, 13.52], [-4.71, -0.66, 13.55], [-4.71, -3.2, 15.28], [-4.71, -5.09, 15.32], [-6.28, -0.58, 16.19], [-6.28, -2.54, 16.22], [-6.28, -5.09, 18.05], [-6.28, -3.12, 18.08], [-4.71, -2.54, 18.95], [-4.71, -0.66, 18.99], [-4.71, -3.2, 20.72], [-4.71, -5.09, 20.75], [-6.28, -0.58, 21.62], [-6.28, -2.54, 21.65], [-6.28, -5.11, 23.53], [-6.28, -3.14, 23.49], [-4.7, -2.54, 24.32], [-4.71, -0.64, 24.38], [-4.73, -3.25, 26.07], [-4.74, -5.11, 26.31], [-6.25, -0.61, 26.98], [-6.27, -2.41, 26.72], [-6.28, 0.17, 7.46], [-6.28, 1.96, 7.24], [-4.71, 2.53, 8.01], [-7.85, -5.75, 8.11], [-4.71, 1.89, 9.85], [-4.71, 0.01, 9.93], [-6.28, 4.5, 10.76], [-6.28, 2.53, 10.77], [-6.28, 0.0, 12.61], [-6.28, 1.96, 12.64], [-4.71, 2.54, 13.52], [-7.85, -5.74, 13.55], [-4.71, 1.89, 15.28], [-4.71, 0.0, 15.32], [-6.28, 4.51, 16.19], [-6.28, 2.55, 16.22], [-6.28, 0.0, 18.05], [-6.28, 1.96, 18.08], [-4.71, 2.54, 18.95], [-7.85, -5.74, 18.99], [-4.71, 1.89, 20.72], [-4.71, 0.0, 20.75], [-6.28, 4.51, 21.62], [-6.28, 2.55, 21.65], [-6.28, 0.01, 23.47], [-6.27, 1.96, 23.52], [-4.72, 2.55, 24.44], [-7.88, -5.74, 24.5], [-4.73, 1.92, 26.27], [-4.7, 0.0, 26.19], [-6.44, 4.55, 27.19], [-6.38, 2.56, 27.11], [-3.14, -4.92, 7.46], [-3.14, -3.12, 7.24], [-1.57, -2.56, 8.01], [-1.57, -0.67, 8.11], [-1.57, -3.19, 9.85], [-1.57, -5.08, 9.93], [-3.14, -0.59, 10.76], [-3.14, -2.56, 10.77], [-3.14, -5.09, 12.61], [-3.14, -3.12, 12.64], [-1.57, -2.54, 13.52], [-1.57, -0.66, 13.55], [-1.57, -3.2, 15.28], [-1.57, -5.09, 15.32], [-3.14, -0.58, 16.19], [-3.14, -2.54, 16.22], [-3.14, -5.09, 18.05], [-3.14, -3.12, 18.08], [-1.57, -2.54, 18.95], [-1.57, -0.66, 18.99], [-1.57, -3.2, 20.72], [-1.57, -5.09, 20.75], [-3.14, -0.58, 21.62], [-3.14, -2.54, 21.65], [-3.15, -5.09, 23.49], [-3.13, -3.13, 23.49], [-1.57, -2.53, 24.35], [-1.57, -0.65, 24.38], [-1.59, -3.2, 26.1], [-7.79, 0.01, 26.15], [-3.17, -0.61, 26.99], [-3.19, -2.48, 26.96], [-3.14, 0.17, 7.46], [-3.14, 1.96, 7.24], [-4.71, -7.64, 8.01], [-4.71, -5.75, 8.11], [-4.71, -8.28, 9.85], [-1.57, 0.01, 9.93], [-6.28, -5.68, 10.76], [-3.14, 2.53, 10.77], [-3.14, 0.0, 12.61], [-3.14, 1.96, 12.64], [-4.71, -7.63, 13.52], [-4.71, -5.74, 13.55], [-4.71, -8.29, 15.28], [-1.57, 0.0, 15.32], [-6.28, -5.67, 16.19], [-6.28, -7.63, 16.22], [-3.14, 0.0, 18.05], [-3.14, 1.96, 18.08], [-4.71, -7.63, 18.95], [-4.71, -5.74, 18.99], [-4.71, -8.29, 20.72], [-1.57, 0.0, 20.75], [-6.28, -5.67, 21.62], [-6.28, -7.63, 21.65], [-3.14, 0.01, 23.47], [-3.15, 1.98, 23.54], [-4.7, -7.62, 24.37], [-4.69, -5.74, 24.48], [-4.62, -8.28, 26.12], [-1.64, -0.01, 26.15], [-6.27, -5.77, 27.16], [-6.17, -7.7, 27.12], [-3.14, -10.01, 7.46], [-3.14, -8.21, 7.24], [-7.85, -2.56, 8.01], [-7.85, -0.67, 8.11], [-7.85, -3.19, 9.85], [-7.85, -5.08, 9.93], [-3.14, -5.68, 10.76], [-3.14, -7.65, 10.77], [-3.14, -10.17, 12.61], [-3.14, -8.21, 12.64], [-7.85, -2.54, 13.52], [-7.85, -0.66, 13.55], [-7.85, -3.2, 15.28], [-7.85, -5.09, 15.32], [-3.14, -5.67, 16.19], [-3.14, -7.63, 16.22], [-3.14, -10.17, 18.05], [-3.14, -8.21, 18.08], [-7.85, -2.54, 18.95], [-7.85, -0.66, 18.99], [-7.85, -3.2, 20.72], [-7.85, -5.09, 20.75], [-3.14, -5.67, 21.62], [-3.14, -7.63, 21.65], [-9.41, -5.09, 23.49], [-3.15, -8.22, 23.49], [-7.86, -2.57, 24.32], [-7.87, -0.67, 24.4], [-7.84, -3.24, 26.1], [-7.84, -5.14, 26.34], [-3.03, -5.61, 27.19], [-3.05, -7.55, 27.0], [-3.01, -6.05, 48.74], [-6.3, -0.58, 48.7], [-1.58, -4.86, 48.04], [-2.93, -3.36, 48.02], [-5.77, -3.26, 47.73], [-8.38, -3.38, 47.17], [-3.47, -7.01, 47.07], [-5.05, -5.82, 46.66], [-2.02, -5.79, 46.38], [-5.24, -2.51, 45.26], [-3.84, -7.53, 45.18], [-5.36, -6.32, 44.73], [-6.67, -4.83, 44.42], [-7.78, 0.26, 44.06], [-4.19, -4.96, 43.82], [-5.51, -3.47, 43.51], [-7.06, -2.28, 43.05], [-4.05, -2.21, 43.0], [-7.23, 1.05, 41.66], [-5.78, -3.98, 41.61], [-7.33, -2.78, 41.14], [-2.37, -6.38, 40.84], [-5.05, -6.44, 40.54], [-6.16, -1.42, 40.25], [-7.48, 0.06, 39.94], [-2.75, -3.83, 39.48], [-7.59, -3.76, 39.43], [-4.49, -5.59, 38.09], [-7.75, -0.44, 38.04], [-3.02, -4.33, 37.57], [-4.33, -2.84, 37.26], [-7.02, -2.91, 36.97], [-3.42, -8.06, 36.68], [-4.74, -6.58, 36.37], [-6.29, -5.38, 35.91], [-3.27, -5.31, 35.86], [-6.45, -2.06, 34.52], [-3.44, -1.99, 34.47], [-4.99, -0.8, 34.0], [-7.87, -4.4, 33.71], [-2.7, -4.43, 33.38], [-5.41, -4.54, 33.06], [-6.73, -3.02, 32.8], [-8.36, -1.9, 32.4], [-5.29, -1.75, 32.26], [-2.07, -3.75, 30.86], [-7.06, -3.53, 30.89], [-2.37, -7.45, 30.5], [-3.64, -5.93, 30.17], [-4.68, -0.7, 29.67], [-7.44, -1.06, 29.6], [-2.45, -4.7, 29.12], [-3.62, -3.23, 28.66], [-2.64, -8.35, 28.68], [-1.44, -0.97, 48.74], [-7.87, -5.67, 48.7], [-3.15, -9.95, 48.04], [-4.5, -8.45, 48.02], [-4.19, 1.83, 47.73], [-6.81, 1.7, 47.17], [-1.9, -1.92, 47.07], [-3.48, -0.74, 46.66], [-0.45, -0.7, 46.38], [-3.67, 2.58, 45.26], [-2.27, -2.44, 45.18], [-3.79, -1.23, 44.73], [-5.1, 0.26, 44.42], [-9.35, -4.83, 44.06], [-2.62, 0.13, 43.82], [-3.94, 1.62, 43.51], [-5.49, 2.81, 43.05], [-5.62, -7.3, 43.0], [-8.8, -4.04, 41.66], [-4.21, 1.11, 41.61], [-5.76, 2.31, 41.14], [-0.79, -1.29, 40.84], [-3.48, -1.36, 40.54], [-4.59, 3.66, 40.25], [-9.05, -5.02, 39.94], [-4.32, -8.92, 39.48], [-6.02, 1.33, 39.43], [-2.91, -0.51, 38.09], [-6.18, 4.65, 38.04], [-1.45, 0.75, 37.57], [-5.91, -7.93, 37.26], [-5.45, 2.18, 36.97], [-1.85, -2.98, 36.68], [-3.17, -1.49, 36.37], [-4.72, -0.29, 35.91], [-1.7, -0.23, 35.86], [-4.88, 3.03, 34.52], [-5.01, -7.08, 34.47], [-6.56, -5.89, 34.0], [-6.3, 0.68, 33.74], [-1.13, 0.62, 33.39], [-3.82, 0.56, 33.13], [-5.15, 2.03, 32.84], [-6.79, 3.14, 32.42], [-6.84, -6.89, 32.31], [-3.75, -8.79, 30.88], [-5.4, 1.53, 30.95], [-6.97, 2.69, 30.49], [-2.02, -0.97, 30.03], [-6.25, -5.92, 29.98], [-5.78, 4.11, 29.82], [-0.87, 0.37, 29.12], [-2.4, 1.64, 28.77], [-7.0, 1.71, 28.72]], "largest_force_eV_per_A": 0.076}, "run_times": ["structure search with the learned potential PET-MAD and D3 (268 atoms): 951 s on 16 vCPUs (AMD EPYC).", "r²SCAN+rVV10 potentials and edges of a bulk crystal in our DFT code, 2 runs (8 to 9 atoms): 5 s each on 16 vCPUs (AMD EPYC).", "HSE06 band edges of a bulk crystal in our DFT code, 2 runs (8 to 9 atoms): 7 to 8 s each on 16 vCPUs (AMD EPYC).", "r²SCAN+rVV10 relaxation of a slab in our DFT code, 3 runs (108 to 268 atoms): 73 to 363 s each on 16 vCPUs (AMD EPYC, Intel Xeon).", "r²SCAN+rVV10 single point of a slab in our DFT code, 3 runs (108 to 268 atoms): 62 to 715 s each on 16 vCPUs (AMD EPYC, Intel Xeon)."]}